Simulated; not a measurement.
{"formula": "AuGaCr4S8", "space_group": "F-43m", "property": "altermagnetism and spin splitting", "method": {"name": "r²SCAN", "program": "dft", "known_error": "Its classing of a given order agreed with a second analysis for all 137 antiferromagnets in our tests, so it is as sure as the calculated order and structure."}, "notes": ["In the calculated order, spins are parallel out to 3.48 Å, and opposed in 2/3 of the Cr–Cr pairs at 3.64 Å. The real crystal's pattern can be another.", "The values leave out spin–orbit coupling.", "The remaining notes are on the crystal's structure and ground state.", "r²SCAN can choose the wrong magnetic order, or give one to a crystal that really has none."], "caution": "The crystal's structure or ground state is in some doubt; see the notes after the results.", "values": {"is_altermagnet": false, "largest_spin_moment_within_a_sphere_μB": 2.73, "best_other_order_less_best_altermagnet_meV_per_magnetic_atom": -47}, "structure": {"cell": {"a": 10.072}, "sites": [["Au", "4a", 0, 0, 0], ["Ga", "4c", 0.25, 0.25, 0.25], ["Cr", "16e", 0.6279, 0.6279, 0.6279], ["S", "16e", 0.3829, 0.3829, 0.3829], ["S", "16e", 0.8615, 0.8615, 0.8615]], "relaxed_in": "r²SCAN", "starting_structure": "a guess, made by putting other elements into another crystal's structure, and relaxing or resizing it with learned potentials"}, "ground_state": {"method": "r²SCAN", "program": "dft", "energy_above_hull_meV_per_atom": 7, "magnetic_order": "antiferromagnetic"}, "notes_on_the_results": {"notes": ["It isn't an altermagnet, since a translation takes one spin's atoms to the other's, which makes the two spins' bands the same at every k-point. Of the orders that were searched, the best altermagnet lies 47 meV per Cr higher. That compares the best order of each sort on the structure and k-points of the search's rougher runs, and so leaves out what each gains by relaxing.", "The remaining notes are on the crystal's structure and ground state.", "In its magnetic order, a distortion strains the crystal by up to 0.3%, which is averaged out in the structure that is given.", "Without a U, the gap in r²SCAN of a compound with moments on an open d shell can be several times too narrow."]}}